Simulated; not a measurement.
{"material": "I4₁md NbAs(001) on F-43m ErAuSn(100)", "family": "metals on semiconductors and insulators", "design": {"substrate": "ErAuSn", "film": "NbAs", "fit": 1}, "method": "One abrupt interface between two stoichiometric slabs in vacuum, at 0 K, with the film strained to the substrate. The bulk runs that line the slabs up are on that build too, but HSE06's edges are from an earlier one, and keep the places that they have there against the middle of r²SCAN+rVV10's gap. Indices are on the axes of each space group's standard setting. Each crystal was relaxed beforehand in r²SCAN+rVV10 in VASP. The learned potential PET-MAD ranked its faces and endings, and with D3 chose the arrangement, and but for magnetic metals and some other magnets set the film's thinning and inner displacements and each slab's far face, which DFT holds as they are. On earlier builds of our DFT code (PAW, 480 eV, dipole correction), r²SCAN+rVV10 first relaxed up to 6 Å on each side of the interface, and the same atoms of each slab alone, for up to three pairs of endings. The reported pair is the one that then had the highest work of separation less the cost of its two cuts, which is the potential's less what the bare slabs gain in DFT. The (001) of NbAs is cut with its metal outermost. Wherever its bare slab's outer plane isn't yet wholly of As, the method starts that slab again with its outer bilayer slid and turned over, so that each Nb lies over an atom of As in the next bilayer, and each As over one of Nb. The film is then joined to the substrate again. PET-MAD, with D3, tries 48 placings of the two relaxed slabs as rigid bodies, and r²SCAN+rVV10 relaxes the best. That cell ends 0.31 J/m² below the first, so it's reported, and its positions from the learned potential are that placing's. In the reported joined cell, NbAs's outer plane is wholly of As. The other bare slab is the search's own, and may not be its lowest. Band edges are those of the unstrained bulk crystals in HSE06, plus any spin–orbit shift, lined up by the atoms' potentials in each slab's middle, and followed to the interface along any field there. The spin–orbit shifts of ErAuSn are HSE06's own, on that build. They're how far the whole zone's edges move, against the mean potential, when the coupling is turned on.", "check_against_measurements": {"summary": "The barriers were compared with published measurements on 249 pairs, whatever face was measured and with a pair's two barriers related by its measured gap, and were 0.45 eV off for electrons and 0.53 for holes (root mean square), with the largest misses on wide gaps. Their differences between two substrates under one metal beat predicting none, though for electrons only narrowly without the gaps of over 5 eV, but those between two metals on one substrate didn't: they were 0.44 eV off against 0.38, though 70% of those measured at 0.2 eV or more had the right sign. The works were compared with those of 62 pairs, mostly from liquid drops on ceramics or glass and then raised by 28% (the median by which the solid metals' calculated surface energies exceed their liquids' measured surface tensions), and were 0.76 J/m² too high on average, most of all on nitrides, SiC and diamond, and their differences were worse than predicting none (1.04 against 0.54 J/m²). The dipole is unchecked. Where two metals' barriers were calculated to differ by 0.65 eV or more, the measured difference was typically a third of that, so a ranking of metals is the calculation's, and may not hold in real contacts. The 25 electron barriers that were calculated at 0.6 eV or less, with 1.5 eV or more for holes, were 0.5 eV too low on average. About a fifth of the library was added after this comparison: most of its magnets, ordered alloys and semimetals, every crystal of over 24 atoms, and those with Pr, Nd or a noble gas. Eleven electron barriers with those metals, seven of them Cr's, were then 0.77 eV off, or 0.43 without Cr on BN, which was 2.2 eV too low. Three more were stopped unfinished.", "properties": {"electron barrier": {"bar": "missed, with an error in a change of substrate of 0.63 eV, against a bar of 0.40 and 1.31 for predicting no change", "least_change_taken_as_resolved": "0.65 eV"}, "hole barrier": {"bar": "missed, with an error in a change of substrate of 0.80 eV, against a bar of 0.40 and 1.71 for predicting no change", "least_change_taken_as_resolved": "0.8 eV"}}, "failed": {"a barrier's change between two metals on one substrate": "an error of 0.44 eV, against a bar of 0.40 and 0.38 for predicting no change", "work of separation": "an error in a change of 1.04 J/m², against a bar of 0.45 and 0.54 for predicting no change"}}, "known_limit": "Against measurements of liquid metals on crystals with a gap, this method's works of separation did worse than predicting no change. They are those of ideal, clean faces, and can be many times the measured ones, above all on diamond, SiC and nitrides. Our DFT code often warns that a k-mesh, which is shifted off Γ, lacks the crystal's symmetry. For 107 bulk crystals with that warning, the HSE06 gaps were within 0.1 eV of VASP's. Its effect on the slabs is untested.", "warnings": ["Nothing tests how far the two crystals would react in time, or whether this interface could be grown. Other faces, endings or oxygen contents can give very different values."], "caution": "Some of these results are doubtful; see the notes after them.", "substrate": {"formula": "ErAuSn", "space_group": "F-43m", "lattice_lengths_A": [6.618, 6.618, 6.618], "face": "(100)", "cells_in_the_ending": 2, "outer_planes_before_relaxing": "Au, Er₂Sn₂ at 1.7 Å", "on_the_relaxed_bare_face": "each element's outermost atom lies at a depth of 0.0 Å for Au, 1.1 Å for Sn and 1.2 Å for Er", "hse06_gap_eV": 0.02, "r2scan_rvv10_gap_without_spin_orbit_coupling_eV": 0.1, "spin_orbit_coupling_included": true, "bare_ionisation_energy_eV": 3.78, "bare_electron_affinity_eV": 3.76}, "film": {"formula": "NbAs", "space_group": "I4_1md", "lattice_lengths_A": [3.454, 3.454, 11.718], "face": "(001)", "cells_in_the_ending": 1, "outer_planes_before_relaxing": "Nb, As at 1.0 Å, Nb at 2.9 Å", "on_the_relaxed_bare_face": "each element's outermost atom lies at a depth of 0.0 Å for As and 1.1 Å for Nb", "note": "The lattice lengths are the unstrained crystal's, and the bare levels the strained film's.", "bare_work_function_eV": 4.44}, "fit": "4 cells of NbAs(001) on 2 of ErAuSn(100), in 43.8 Å² and 74 atoms; the film is strained by −4.2% and −4.2% in the plane and +4.7% along its normal", "values": {"electron_barrier_eV": 0.21, "hole_barrier_eV": -0.19, "work_of_separation_J_per_m2": 1.12, "shortest_distance_across_A": 2.65, "interface_dipole_eV": 0.48}, "standard_errors": {"electron_barrier_eV": 0.2, "hole_barrier_eV": 0.2, "interface_dipole_eV": 0.2}, "definitions": {"electron_barrier_eV": "The substrate's conduction edge less the Fermi level.", "hole_barrier_eV": "The Fermi level less the substrate's valence edge.", "work_of_separation_J_per_m2": "The energy to part the interface into two relaxed slabs, with the film still strained.", "shortest_distance_across_A": "The shortest distance between an atom of the substrate and one of the film.", "interface_dipole_eV": "How far joining raises the film's levels against the substrate's, from where a common vacuum level puts them.", "standard_errors": "Rough allowances for a field in a slab, charge in r²SCAN's bands or a semimetal's gap on the k-mesh. They aren't statistical, and leave out the method's own error."}, "search": ["the learned potential PET-MAD, with D3's dispersion, relaxed 32 placings, and has a work of separation of 2.86 J/m² for the first joined cell, against its own bare slabs", "ErAuSn(100) is made neutral by a partly filled outer plane, and ends, before relaxing and in 2 cells of its face, in Au, Er₂Sn₂ at 1.7 Å", "NbAs ends, before relaxing and in one cell of its face, in Nb, As at 1.0 Å, Nb at 2.9 Å", "the potential has no spin, and was given Y in place of Er"], "other_endings": [], "bonding": "shortest distance across 2.65 Å (As–Au, the film's atom first); contacts within 1.17 times their covalent radii and 0.7 Å of both atoms' shortest: As–Au 4.6 per nm² at 2.65–2.96 Å, As–Er 4.6 per nm² at 2.99–3.00 Å, Nb–Au 2.3 per nm² at 3.03 Å", "structure": {"cell_A": [[4.679, 4.679, 0.0], [-4.679, 4.679, 0.0], [0.0, 0.0, 48.0]], "symbols": "Au Er Sn Er Sn Au Au Er Sn Er Sn Au Au Er Sn Er Sn Au Au Er Sn Er Sn Au Au Er Sn Er Sn Au Au Er Sn Er Sn Au Au Er Sn Er Sn Au As Nb As Nb As Nb As Nb As Nb As Nb As Nb As Nb As Nb As Nb As Nb As Nb As Nb As Nb As Nb As Nb", "substrate_atoms": 42, "positions_from_the_learned_potential_A": [[-2.34, 4.68, 6.8], [4.47, 4.68, 8.11], [2.33, 6.94, 8.02], [0.2, 4.68, 8.11], [2.34, 2.42, 8.02], [-0.0, 7.02, 9.77], [-0.0, 2.34, 9.77], [-2.34, 7.02, 11.45], [0.01, 4.68, 11.46], [-2.34, 2.34, 11.45], [4.67, 4.68, 11.46], [-2.34, 4.68, 13.14], [2.34, 4.68, 13.14], [0.0, 0.0, 14.79], [2.34, 7.02, 14.79], [-0.0, 4.68, 14.79], [-2.34, 7.02, 14.79], [-0.0, 7.02, 16.45], [-0.0, 2.34, 16.45], [-2.34, 7.02, 18.1], [-0.0, 4.68, 18.1], [2.34, 7.02, 18.1], [0.0, 0.0, 18.1], [-2.34, 4.68, 19.76], [2.34, 4.68, 19.76], [0.0, 0.0, 21.41], [2.34, 7.02, 21.41], [-0.0, 4.68, 21.41], [-2.34, 7.02, 21.41], [-0.0, 7.02, 23.07], [-0.0, 2.34, 23.07], [2.34, 2.34, 24.72], [0.0, 4.69, 24.71], [-2.34, 2.34, 24.72], [-0.0, 9.35, 24.71], [-2.34, 4.68, 26.35], [2.34, 4.68, 26.35], [0.0, 9.15, 27.98], [2.23, 7.02, 28.1], [-0.0, 4.89, 27.98], [-2.23, 7.02, 28.1], [-0.0, 2.34, 29.17], [-4.23, 4.67, 41.2], [2.8, 4.67, 40.14], [-0.71, 1.16, 38.15], [-0.71, 8.17, 37.08], [2.8, 4.67, 35.11], [-4.22, 4.67, 34.03], [0.46, 4.67, 31.15], [0.46, 7.0, 32.27], [-1.89, 7.01, 41.2], [0.46, 2.33, 40.14], [1.63, 3.5, 38.15], [-3.05, 5.84, 37.08], [0.46, 2.33, 35.11], [-1.88, 7.0, 34.03], [-4.22, 4.67, 31.15], [-1.88, 4.67, 32.27], [-1.89, 2.33, 41.2], [0.46, 7.01, 40.14], [-3.05, 3.5, 38.15], [1.63, 5.84, 37.08], [0.46, 7.01, 35.11], [-1.88, 2.33, 34.03], [-1.88, 2.33, 31.15], [0.46, 2.33, 32.27], [0.45, 4.67, 41.2], [-1.88, 4.67, 40.14], [-0.71, 5.84, 38.15], [-0.71, 3.5, 37.08], [-1.88, 4.67, 35.11], [0.46, 4.67, 34.03], [-1.88, 7.01, 31.15], [2.8, 4.67, 32.27]], "relaxed_positions_A": [[-2.34, 4.68, 6.8], [4.47, 4.68, 8.11], [2.33, 6.94, 8.02], [0.2, 4.68, 8.11], [2.34, 2.42, 8.02], [-0.0, 7.02, 9.77], [-0.0, 2.34, 9.77], [-2.34, 7.02, 11.45], [0.01, 4.68, 11.46], [-2.34, 2.34, 11.45], [4.67, 4.68, 11.46], [-2.34, 4.68, 13.14], [2.34, 4.68, 13.14], [0.0, 0.0, 14.79], [2.34, 7.02, 14.79], [0.0, 4.68, 14.79], [-2.34, 7.02, 14.79], [0.0, 7.02, 16.45], [0.0, 2.34, 16.45], [-2.34, 7.02, 18.1], [0.0, 4.68, 18.1], [2.34, 7.02, 18.1], [0.0, 0.0, 18.1], [-2.34, 4.68, 19.76], [2.34, 4.68, 19.76], [0.0, 0.0, 21.41], [2.34, 7.02, 21.41], [0.0, 4.68, 21.41], [-2.34, 7.02, 21.41], [0.0, 7.02, 23.07], [0.0, 2.34, 23.07], [2.33, 2.34, 24.71], [-0.02, 4.68, 24.74], [-2.34, 2.34, 24.71], [-0.02, 9.36, 24.74], [-2.36, 4.69, 26.37], [2.32, 4.67, 26.37], [-0.01, 9.12, 28.14], [2.26, 7.02, 27.94], [-0.01, 4.93, 28.14], [-2.35, 7.02, 28.0], [-0.06, 2.34, 29.33], [-4.17, 4.66, 41.24], [2.85, 4.66, 40.18], [-0.66, 1.15, 38.18], [-0.66, 8.16, 37.12], [2.85, 4.65, 35.14], [-4.17, 4.65, 34.08], [0.53, 4.67, 31.07], [0.5, 7.0, 32.32], [-1.83, 7.0, 41.24], [0.51, 2.32, 40.18], [1.68, 3.49, 38.18], [-3.0, 5.83, 37.12], [0.51, 2.32, 35.14], [-1.83, 6.99, 34.09], [-4.16, 4.66, 31.07], [-1.83, 4.68, 32.31], [-1.83, 2.32, 41.24], [0.51, 7.0, 40.18], [-3.0, 3.49, 38.18], [1.68, 5.83, 37.12], [0.51, 6.99, 35.14], [-1.83, 2.31, 34.11], [-1.84, 2.32, 31.3], [0.53, 2.32, 32.3], [0.51, 4.66, 41.24], [-1.83, 4.66, 40.18], [-0.66, 5.83, 38.18], [-0.66, 3.49, 37.12], [-1.83, 4.66, 35.14], [0.51, 4.66, 34.08], [-1.82, 7.0, 31.18], [2.85, 4.64, 32.31]], "largest_force_eV_per_A": 0.06}, "notes_on_the_results": {"warnings": ["Alone, the slab of ErAuSn has states deep in its gap, as a face that isn't fully reconstructed does. Its bare levels, the dipole and the work may therefore be far from a real surface's, and so may the line-up where the crystals hardly bond.", "Spin–orbit coupling may close or invert ErAuSn's gap, so its edges may be out by a few tenths of an eV.", "The Fermi level has reached r²SCAN's own valence band, whose carriers hold it back, so the barriers are less sure. The edges are read just behind the relaxed atoms.", "A negative barrier's size isn't reliable, since the edges were corrected after the charge had settled, and the k-mesh misses the band's extremum. It means that there is little or no barrier, and that the other is about the gap.", "The joined cell has rearranged, moving an atom of Nb in NbAs by 2.1 Å, and another search could end elsewhere.", "Alone, the slab of NbAs has rearranged, moving an atom of Nb by 2.1 Å, much as in the joined cell. Its bare levels are that slab's, and the work is measured against it.", "The 4f electrons of Er are held in the core, as for a trivalent atom. The earlier builds, which ran the first relaxations and any first HSE06 run, had pslibrary's PAW files with an added f projector that was set by agreement with VASP.", "The new slab is one more start, and not a search of the face's reconstructions, and the second joined cell is one more placing. A lower joined cell would have a higher work, and could have another line-up and dipole. The comparison with measurements had each search's own bare slabs and joined cell, so it doesn't test a work that is found this way.", "The comparison with measurements had no search of the whole zone, and took every spin–orbit shift from r²SCAN, so it doesn't test how the edges of ErAuSn are found here."]}, "run_times": ["structure search with the learned potential PET-MAD and D3 (74 atoms): 112 s on 16 vCPUs (AMD EPYC).", "r²SCAN+rVV10 potentials and edges of a bulk crystal in our DFT code (3 atoms): 11 s on 16 vCPUs (AMD EPYC).", "HSE06 band edges of a bulk crystal in our DFT code (3 atoms): 78 s on 16 vCPUs (Intel Xeon).", "r²SCAN+rVV10 relaxation of a slab in our DFT code, 3 runs (32 to 74 atoms): 71 to 491 s each on 16 vCPUs (Intel Xeon).", "r²SCAN+rVV10 single point of a slab in our DFT code, 3 runs (32 to 74 atoms): 73 to 394 s each on 16 vCPUs (Intel Xeon).", "r²SCAN+rVV10 single point of a slab in our DFT code, 2 runs (74 atoms): 136 to 170 s each on 16 vCPUs (AMD EPYC).", "r²SCAN+rVV10 single point of a slab in our DFT code, 3 runs (32 to 42 atoms): 38 to 199 s each on 8 vCPUs (AMD EPYC, Intel Xeon).", "potentials and band edges of a bulk crystal in our DFT code, in r²SCAN+rVV10 (3 atoms): 8 s on 16 vCPUs (Intel Xeon).", "r²SCAN+rVV10 relaxation of a slab in our DFT code (32 atoms): 74 s on 8 vCPUs (AMD EPYC).", "search of a film's placings with the learned potential PET-MAD and D3 (74 atoms): 51 s on 16 vCPUs (AMD EPYC).", "r²SCAN+rVV10 relaxation of a slab in our DFT code (74 atoms): 409 s on 16 vCPUs (AMD EPYC).", "HSE06 band edges of ErAuSn, at listed points and over the zone, in our DFT code (3 atoms): 13 s on 16 vCPUs (AMD EPYC).", "HSE06 band edges of ErAuSn over the zone, without and with spin–orbit coupling, each started from r²SCAN, in our DFT code (3 atoms): 47 s on 16 vCPUs (Intel Xeon)."]}